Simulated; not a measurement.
{"title": "S dissolved in WC, between its sites and at its vacancies", "series": ["Light impurities in WC, at C vacancies", "Light impurities in WC, at W vacancies", "Light impurities in WC, between the sites", "S in conducting carbides, at vacancies", "S in conducting carbides, between the sites"], "method": "Plane-wave PAW DFT in VASP 6.6.1, in a neutral periodic cell of the ideal crystal, of fixed size, with no spin–orbit coupling. The supercells have no spin, though PBEsol tested the guest's main structures for a moment. The learned potentials PET-OMat-S 1.0 and PET-MAD-S 1.6 proposed structures and shaped the optimiser's steps, and give none of the values. r²SCAN relaxed them with quicker settings: a coarse 2×2×2 k-mesh, a smearing of 0.2 eV, a cutoff of 400 eV, and softer PAW datasets, some with fewer semicore shells. Those also gave the guest's force constants, by central differences with the host held still. Its final energies are single points at 500 eV, with the recommended or harder datasets, on a 5×5×5 mesh in the coarse mesh's density (Harris's energy), extrapolated from a smearing of 0.1 eV to none. For those each structure was given any symmetry that it had within 0.1 Å, and stretched to those datasets' lattice, which was relaxed at 800 eV. r²SCAN+rVV10, PBEsol and RPBE gave single points at those structures on the coarse mesh, stretched to each one's own lattice (for r²SCAN+rVV10 only to first order, by the pressure), and take r²SCAN's correction for the mesh and its force constants. Each relaxed its own gases and elements.", "search": "Each potential relaxed the guest from starts all over the crystal and within 2.8 Å of each vacancy, and shook the lowest forms. Forms with a neighbour of another element in the vacancy, and the guest at that neighbour's site, were also sought. r²SCAN screened the unlike low ones by single points, and relaxed the likeliest. A lower form can be missed, and the guest meets no other defect or guest. Twenty random cases were searched again, harder and from another seed but with the same potentials. They gave no lower interstitial, and one trap that was 0.04 eV lower. ", "definitions": "A solution energy is that of putting one guest atom in the crystal, in the lowest form found, and is positive where that costs energy. It's static unless it has the zero-point energies, of the guest and the gas alone. At a vacancy the guest may take the empty site or lie beside it, and the removed atom joins its own pure element (diamond; body-centred cubic W), so those energies are lower in a crystal that is poor in that element, and the sites are not for one equilibrium. A binding energy is that gained when an interstitial guest meets a vacancy that is already there. A solubility is the guests per host atom in equilibrium with 1 bar of each named gas, for an ideal gas and guests that don't meet. Above about −2 it only says how far the guest's activity must fall for the solution to be dilute, and any compound that the guest forms with the host would cap it. Values at a temperature count the guest's own harmonic vibrations and its equivalent places, but not the host's vibrations, expansion, melting or changes of phase, which can be worth a decade or two. A relaxation volume is the defect's swelling of the crystal at a fixed shape: the rise in the cell's pressure times its volume, over the bulk modulus for an even scaling of the perfect crystal. A free crystal's can differ much where the crystal is anisotropic or its atoms shift under pressure, and a small one even in sign. The strain energy is roughly what the even swelling would release, and hasn't been taken off.", "known_errors": "We found no sound measurement for this sort of guest and host, so these values are unchecked. In tests, a still finer mesh moved solution and binding energies by up to 0.07 eV (6%) in eight cases, harder datasets at 600 eV by up to 0.04 eV (1%) in six, and a self-consistent density moved five solution energies by up to 0.03 eV (1%). Seventeen metals' vacancies were within 3% of a second program's. The fine mesh's own correction can be 0.6 eV (20 to 60%), so the other methods, which borrow it, aren't wholly independent. The cell's size wasn't tested. Relaxation volumes come from the coarse mesh, and were up to 12% off for five interstitials, and probably about 20% for copper's vacancy, though one doubtful test gave 50%.", "host": {"name": "WC", "structure": "WC type", "space_group": "P-6m2 (187)", "r²SCAN lattice constants, Å": [2.917, 2.917, 2.839], "r²SCAN bulk modulus, under a uniform stretch with no relaxation, GPa": 405, "supercell": "128 sites, about 11 Å or more from their images", "formation energy, eV per atom": {"r²SCAN": -0.21, "r²SCAN+rVV10": -0.21, "PBEsol": -0.23, "RPBE": -0.19}, "r²SCAN mean Bader charges, e": {"W": 1.43, "C": -1.43}}, "forms": {"as an interstitial": {"solution energy, eV": {"from S₂ gas": {"static": {"r²SCAN": 5.35, "r²SCAN+rVV10": 5.18, "PBEsol": 4.9, "RPBE": 5.44}, "with zero-point energies": {"r²SCAN": 5.41, "r²SCAN+rVV10": 5.25, "PBEsol": 4.96, "RPBE": 5.51}}, "from H₂S, leaving H₂": {"static": {"r²SCAN": 6.16, "r²SCAN+rVV10": 6.0, "PBEsol": 5.86, "RPBE": 6.21}, "with zero-point energies": {"r²SCAN": 6.11, "r²SCAN+rVV10": 5.95, "PBEsol": 5.82, "RPBE": 6.17}}}, "agreement": "r²SCAN, r²SCAN+rVV10, PBEsol and RPBE put the static solution energy from S₂ gas from 4.90 to 5.44 eV, a spread of 10% of r²SCAN's value.", "log₁₀ of the solubility in this form": {"under S₂": {"100 °C": {"r²SCAN": -77.7, "r²SCAN+rVV10": -75.5, "PBEsol": -71.7, "RPBE": -79.1}, "400 °C": {"r²SCAN": -45.2, "r²SCAN+rVV10": -44.0, "PBEsol": -41.9, "RPBE": -46.0}, "800 °C": {"r²SCAN": -30.1, "r²SCAN+rVV10": -29.3, "PBEsol": -28.0, "RPBE": -30.6}}, "under H₂S and H₂": {"100 °C": {"r²SCAN": -85.6, "r²SCAN+rVV10": -83.4, "PBEsol": -81.6, "RPBE": -86.4}, "400 °C": {"r²SCAN": -48.6, "r²SCAN+rVV10": -47.4, "PBEsol": -46.4, "RPBE": -49.0}, "800 °C": {"r²SCAN": -31.3, "r²SCAN+rVV10": -30.5, "PBEsol": -29.9, "RPBE": -31.6}}}, "r²SCAN's lowest form": {"form": "The guest is on a site of C, 0.05 Å from its centre. Site with no atom of its own within 0.7 Å: C (2.8 Å from the guest). An atom of C (2.9 Å from the guest) lies off the sites, or shares one. An atom of C (2.9 Å from the guest) lies off the sites, or shares one.", "guest's nearest atoms' distances, Å": {"W": [2.31, 2.31, 2.33, 2.33, 2.34, 2.34], "C": [2.86, 2.86, 2.88, 2.93, 2.93, 2.96, 2.96, 2.97, 2.97]}, "guest's Bader charge, e": -1.05, "guest's Bader volume, Å³": 12.8, "quanta of the guest's vibrations, meV": [57, 59, 60], "relaxation volume, Å³": 16.0, "strain energy of the fixed cell, eV": 0.24, "atoms around the guest (x y z from it, Å)": "W -1.53 0.85 -1.52; W 1.53 0.85 -1.52; W 0.00 -1.78 -1.51; W 0.00 -1.86 1.41; W -1.66 0.89 1.39; W 1.66 0.89 1.39; C -0.65 -0.22 2.78; C 0.65 -0.22 2.78; C 0.00 -0.03 -2.88; C -1.48 2.52 -0.06; C 1.48 2.52 -0.06; C 2.96 -0.02 -0.06; C -2.96 -0.02 -0.06; C 1.47 -2.58 -0.05; C -1.47 -2.58 -0.05"}, "other low forms": [{"static energy over that form, eV": {"r²SCAN": 0.14, "r²SCAN+rVV10": 0.15, "PBEsol": 0.19, "RPBE": 0.15}, "in r²SCAN": {"form": "The guest is on a site of C, 0.05 Å from its centre. Site with no atom of its own within 0.7 Å: C (2.8 Å from the guest). An atom of C (2.9 Å from the guest) lies off the sites, or shares one. An atom of C (2.9 Å from the guest) lies off the sites, or shares one.", "guest's nearest atoms' distances, Å": {"W": [2.32, 2.32, 2.32, 2.33, 2.33, 2.34], "C": [2.87, 2.89, 2.92, 2.94, 2.94, 2.95, 2.95, 2.97, 2.97]}, "guest's Bader charge, e": -1.06, "guest's Bader volume, Å³": 12.8, "quanta of the guest's vibrations, meV": [58, 58, 61], "relaxation volume, Å³": 16.5, "strain energy of the fixed cell, eV": 0.26, "atoms around the guest (x y z from it, Å)": "W 0.00 -1.75 -1.52; W -1.58 0.99 1.39; W 1.58 0.99 1.39; W -1.52 0.90 -1.52; W 1.52 0.90 -1.52; W 0.00 -1.89 1.38; C 0.00 0.77 2.76; C 0.00 0.02 -2.89; C 0.00 -0.52 2.87; C 2.94 0.03 -0.05; C -2.94 0.03 -0.05; C 1.47 -2.55 -0.06; C -1.47 -2.55 -0.06; C -1.49 2.57 -0.06; C 1.49 2.57 -0.06"}}]}, "at the C vacancy": {"lone vacancy's formation energy, eV": {"r²SCAN": 2.55, "r²SCAN+rVV10": 2.63, "PBEsol": 2.61, "RPBE": 2.36}, "solution energy, with the making of the vacancy, eV": {"from S₂ gas": {"static": {"r²SCAN": 0.22, "r²SCAN+rVV10": 0.02, "PBEsol": -0.11, "RPBE": 0.62}, "with zero-point energies": {"r²SCAN": 0.28, "r²SCAN+rVV10": 0.09, "PBEsol": -0.04, "RPBE": 0.69}}, "from H₂S, leaving H₂": {"static": {"r²SCAN": 1.03, "r²SCAN+rVV10": 0.84, "PBEsol": 0.86, "RPBE": 1.39}, "with zero-point energies": {"r²SCAN": 0.99, "r²SCAN+rVV10": 0.79, "PBEsol": 0.81, "RPBE": 1.35}}}, "binding energy, eV": {"static": {"r²SCAN": 7.68, "r²SCAN+rVV10": 7.79, "PBEsol": 7.62, "RPBE": 7.18}, "with zero-point energies": {"r²SCAN": 7.67, "r²SCAN+rVV10": 7.79, "PBEsol": 7.61, "RPBE": 7.18}}, "agreement": "r²SCAN, r²SCAN+rVV10, PBEsol and RPBE put the static binding energy from 7.18 to 7.79 eV, a spread of 8% of r²SCAN's value.", "log₁₀ of the vacancies per host atom that would trap half of the guests": {"100 °C": {"r²SCAN": -103.1, "r²SCAN+rVV10": -104.7, "PBEsol": -102.3, "RPBE": -96.5}, "400 °C": {"r²SCAN": -56.9, "r²SCAN+rVV10": -57.8, "PBEsol": -56.5, "RPBE": -53.2}, "800 °C": {"r²SCAN": -35.4, "r²SCAN+rVV10": -36.0, "PBEsol": -35.2, "RPBE": -33.1}}, "in r²SCAN": {"form": "The guest is on a site of C, 0.0 Å from its centre.", "guest's nearest atoms' distances, Å": {"W": [2.3, 2.3, 2.3, 2.3, 2.3, 2.3], "C": [2.85, 2.85, 2.93, 2.93, 2.93, 2.93, 2.93, 2.93]}, "guest's Bader charge, e": -1.06, "guest's Bader volume, Å³": 12.4, "quanta of the guest's vibrations, meV": [60, 60, 63], "relaxation volume, Å³": 7.4, "strain energy of the fixed cell, eV": 0.05, "atoms around the guest (x y z from it, Å)": "W 0.00 -1.76 -1.48; W 0.00 -1.76 1.48; W -1.53 0.88 -1.48; W -1.53 0.88 1.48; W 1.53 0.88 -1.48; W 1.53 0.88 1.48; C 0.00 0.00 2.85; C 0.00 0.00 -2.85; C 2.93 0.01 0.00; C -2.93 0.01 0.00; C -1.48 2.53 0.00; C 1.48 2.53 0.00; C 1.45 -2.55 0.00; C -1.45 -2.55 0.00"}}, "at the W vacancy": {"lone vacancy's formation energy, eV": {"r²SCAN": 6.42, "r²SCAN+rVV10": 6.64, "PBEsol": 6.71, "RPBE": 6.02}, "solution energy, with the making of the vacancy, eV": {"from S₂ gas": {"static": {"r²SCAN": 6.29, "r²SCAN+rVV10": 6.16, "PBEsol": 5.79, "RPBE": 6.18}, "with zero-point energies": {"r²SCAN": 6.32, "r²SCAN+rVV10": 6.19, "PBEsol": 5.82, "RPBE": 6.21}}, "from H₂S, leaving H₂": {"static": {"r²SCAN": 7.11, "r²SCAN+rVV10": 6.98, "PBEsol": 6.75, "RPBE": 6.95}, "with zero-point energies": {"r²SCAN": 7.02, "r²SCAN+rVV10": 6.9, "PBEsol": 6.67, "RPBE": 6.88}}}, "binding energy, eV": {"static": {"r²SCAN": 5.48, "r²SCAN+rVV10": 5.66, "PBEsol": 5.82, "RPBE": 5.28}, "with zero-point energies": {"r²SCAN": 5.51, "r²SCAN+rVV10": 5.69, "PBEsol": 5.85, "RPBE": 5.32}}, "agreement": "r²SCAN, r²SCAN+rVV10, PBEsol and RPBE put the static binding energy from 5.28 to 5.82 eV, a spread of 10% of r²SCAN's value.", "log₁₀ of the vacancies per host atom that would trap half of the guests": {"100 °C": {"r²SCAN": -74.8, "r²SCAN+rVV10": -77.2, "PBEsol": -79.4, "RPBE": -72.1}, "400 °C": {"r²SCAN": -41.7, "r²SCAN+rVV10": -43.1, "PBEsol": -44.3, "RPBE": -40.2}, "800 °C": {"r²SCAN": -26.3, "r²SCAN+rVV10": -27.2, "PBEsol": -28.0, "RPBE": -25.4}}, "in r²SCAN": {"form": "The guest is on a site of W, 0.61 Å from its centre.", "guest's nearest atoms' distances, Å": {"C": [1.83, 1.83]}, "guest's Bader charge, e": 0.06, "guest's Bader volume, Å³": 12.3, "quanta of the guest's vibrations, meV": [27, 32, 51], "relaxation volume, Å³": 2.5, "strain energy of the fixed cell, eV": 0.01, "atoms around the guest (x y z from it, Å)": "C 0.00 1.11 1.45; C 0.00 1.11 -1.45; W -1.49 1.97 0.00; W 1.49 1.97 0.00; C 1.55 -1.51 1.50; C 1.55 -1.51 -1.50; C -1.55 -1.51 1.50; C -1.55 -1.51 -1.50; W 0.00 -0.64 2.82; W 0.00 -0.64 -2.82; W 2.91 -0.62 0.00; W -2.91 -0.62 0.00; C 2.92 1.07 1.41; C 2.92 1.07 -1.41; C -2.92 1.07 1.41; C -2.92 1.07 -1.41; W 1.48 -3.11 0.00; W -1.48 -3.11 0.00"}}}, "run_times": ["a perfect crystal, relaxed in r²SCAN in VASP, 4 runs (1 to 2 atoms): 68 to 289 s each on 32 vCPUs (AMD EPYC, Intel Xeon).", "a perfect crystal, relaxed in PBEsol in VASP, 3 runs (1 to 2 atoms): 49 to 114 s each on 32 vCPUs (AMD EPYC).", "a perfect crystal, relaxed in RPBE in VASP, 3 runs (1 to 2 atoms): 35 to 168 s each on 32 vCPUs (AMD EPYC, Intel Xeon).", "a perfect crystal, relaxed in r²SCAN+rVV10 in VASP, 3 runs (1 to 2 atoms): 68 to 114 s each on 32 vCPUs (AMD EPYC).", "a reference gas, relaxed in r²SCAN in VASP, with its vibrations, 3 runs (2 to 3 atoms): 197 to 384 s each on 16 vCPUs (AMD EPYC).", "a reference gas, relaxed in PBEsol in VASP, with its vibrations, 3 runs (2 to 3 atoms): 159 to 232 s each on 16 vCPUs (AMD EPYC).", "a reference gas, relaxed in RPBE in VASP, with its vibrations, 3 runs (2 to 3 atoms): 90 to 222 s each on 16 vCPUs (AMD EPYC, Intel Xeon).", "a reference gas, relaxed in r²SCAN+rVV10 in VASP, with its vibrations, 3 runs (2 to 3 atoms): 550 to 1,131 s each on 16 vCPUs (AMD EPYC, Intel Xeon).", "single points in r²SCAN and r²SCAN+rVV10 in VASP, with Bader charges by critic2, and r²SCAN's levels on the fine mesh, 13 runs (127 to 129 atoms): 2,817 to 8,199 s each on 32 vCPUs (AMD EPYC, Intel Xeon).", "a PBEsol single point in VASP, on the coarse mesh, 13 runs (127 to 129 atoms): 568 to 1,447 s each on 16 vCPUs (AMD EPYC, Intel Xeon).", "a RPBE single point in VASP, on the coarse mesh, 13 runs (127 to 129 atoms): 797 to 1,352 s each on 16 vCPUs (AMD EPYC, Intel Xeon).", "a search for forms and paths with the learned potential PET-OMat-S 1.0, which only proposes structures (129 atoms): 3,042 s on 8 vCPUs (AMD EPYC).", "a search for forms and paths with the learned potential PET-MAD-S 1.6, which only proposes structures (129 atoms): 9,955 s on 8 vCPUs (AMD EPYC).", "the choice of the next runs, with any further paths from the learned potential PET-OMat-S 1.0, 22 runs: 4 to 486 s each on 4 vCPUs (AMD EPYC, Intel Xeon).", "a r²SCAN single point in VASP, to screen a proposed structure, 112 runs (127 to 129 atoms): 493 to 2,160 s each on 16 vCPUs (AMD EPYC, Intel Xeon).", "a r²SCAN relaxation in VASP, with the guest's force constants, 14 runs (128 to 129 atoms): 2,161 to 7,441 s each on 32 vCPUs (AMD EPYC, Intel Xeon).", "a r²SCAN search for a saddle in VASP, with the guest's force constants and a descent to its ends, 10 runs (129 atoms): 1,679 to 9,581 s each on 32 vCPUs (AMD EPYC, Intel Xeon).", "a r²SCAN search for a saddle in VASP, from an elastic band, with the guest's force constants and a descent to its ends, 2 runs (129 atoms): 9,903 to 18,357 s each on 32 vCPUs (AMD EPYC, Intel Xeon).", "PBEsol single points in VASP, with and without spin, 4 runs (128 to 129 atoms): 1,538 to 2,562 s each on 16 vCPUs (AMD EPYC, Intel Xeon).", "a search for single sites' forms with the learned potential PET-MAD-S 1.6, which only proposes structures, 2 runs (127 atoms): 602 to 672 s each on 4 vCPUs (AMD EPYC).", "a search for single sites' forms with the learned potential PET-OMat-S 1.0, which only proposes structures, 2 runs (127 atoms): 500 to 505 s each on 4 vCPUs (AMD EPYC).", "a r²SCAN relaxation in VASP, 2 runs (127 atoms): 729 to 966 s each on 32 vCPUs (AMD EPYC).", "a search for the guest's forms at a vacancy with the learned potential PET-OMat-S 1.0, which only proposes structures, 4 runs (128 atoms): 100 to 237 s each on 8 vCPUs (AMD EPYC, Intel Xeon).", "a search for the guest's forms at a vacancy with the learned potential PET-MAD-S 1.6, which only proposes structures, 2 runs (128 atoms): 183 to 270 s each on 8 vCPUs (AMD EPYC)."]}